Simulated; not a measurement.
{"reaction": "GeH4 + SiCl2 → GeH3SiHCl2", "what": "Insertion in the gas: SiCl2 inserts into the Ge–H bond.", "about": "One reaction of two uncharged molecules in the gas. The first is a precursor for atomic layer or chemical vapour deposition, a fragment of one or the product of its earlier exchanges, and the other a co-reactant, etchant, by-product or radical that it may meet. Such reactions run where doses overlap, and are only analogues of those on a surface. The reaction was listed by rule, so the same pair may react faster in another way, and its molecules may never have been made. Each is taken as a monomer, though some, such as BH3 and many of Al's, dimerise. Formulas show which atoms are joined, and no multiple bonds.", "method": {"program": "PySCF 2.15.1, in Gaussian basis sets with density fitting. Elements beyond Kr have scalar-relativistic core potentials, and lighter ones no relativity.", "search": "The learned potential OrbMol-v2 searched each molecule's shapes, conformers and spins. It sought the path from random guesses with the bonds half made, and by drawing the free molecules together, and followed each saddle down on both sides. Isomers of one complex are taken to interconvert freely.", "structures": "The lowest few forms of each molecule and the lowest path's saddles were relaxed in ωB97X-D3(BJ), in def2-TZVP with def2-SVP on C and H. So were that path's intermediates, and the reactants' complex and the deepest one where the potential binds them by over 34 kJ/mol, in one whole spin. That functional also gave the harmonic vibrations (by finite differences), the dipoles, the Mayer bond orders and the Hirshfeld charges, whose free atoms are spherical, spin-restricted Hartree–Fock ones.", "energies": "Single points on those structures in def2-TZVPD, with no counterpoise correction. ωB97M-V is the main method, and each molecule has the spin that is lowest in it. Open shells are unrestricted, and so is a singlet saddle, pair's complex or molecule with a partly filled d shell, where ωB97X-D3(BJ) finds that lower. Those states were tested for stability only in that functional, from which the others start. The d⁰ molecules of Cr, Ru and Os were tested too, unless a doubt says otherwise, but are taken as open shells only where all four functionals prefer that by 8 kJ/mol or more, since exact exchange favours it. Other singlet molecules are restricted and untested. r²SCAN has no exact exchange, and usually puts barriers too low. Spin–orbit coupling is left out, but for the levels of free O, OH and halogen atoms, which are from separate first-order PBE0 runs in our DFT code.", "CCSD(T)": "On restricted Hartree–Fock orbitals with a frozen core, in def2-TZVPP, plus MP2's change on going to def2-QZVPP. It isn't extrapolated to a complete basis. Transition metals' outer s and p shells, and the d shells of Ga to Br and In to I, are correlated in these valence bases with no counterpoise correction, which overbinds their saddles and complexes (by up to 26 kJ/mol, or 39%, in a few tests in MP2).", "thermal_terms": "Ideal gases at 1 bar, of rigid rotors with unscaled harmonic vibrations, each in one conformer. The entropy of modes under about 100 cm⁻¹ is damped by Grimme's formula. All the methods share these terms.", "rates": "Transition-state theory from the free reactants over each saddle, with Eckart's tunnelling. That is in series with their meeting, as hard spheres 5 Å across, and with the products' parting, by detailed balance with such a meeting (or for a single product, with its falling apart at kT/h). They're forward rates, in the limit of high pressure, with any complex in a steady state. An error of 10 kJ/mol changes one eightfold at 300 °C. The shared entropies' error can be tenfold too, and isn't in the spread."}, "known_errors": ["Against measurements on small molecules, ωB97M-V missed three of our five marks. Its reaction enthalpies are off by 7 kJ/mol on average (8%) in 27 cases with no transition metal, which passed, and by 20 (24%) in 14 with one, which missed. Its 16 rates of abstraction are off threefold on average, which passed. Its 12 other rates are off twentyfold, and their changes between like cases by 106%, which missed. The worst are its only two of transition metals: Ti(NMe2)4 with NH3 is ten million times too slow, for no known reason, and Fe(CO)4 with H2, which changes spin, 20,000 times too fast. Its 20 activation energies are off by 7 kJ/mol (42%), which missed. In that order CCSD(T), which lacks that Ti case, is off by 6%, 16%, elevenfold, eightfold and 21%. Four more cases have no calculated rate. Nearly all the rates are of silanes and germanes, and none is of Mo, W, Ru, Rh or Ir, nor of an exchange between centres, a silylation, an addition to an oxo or a transfer of O.", "In 47 random cases with a rate, most of them small, a separate search from other random starts gave one over ten times higher in 1 (2%), by 300,000 times, and over ten times lower in 2.", "DFT refines only the potential's lowest saddle for a stage, unless that fails. "], "molecules": {"GeH4": {"spin": "singlet", "reacting_bonds": ["Ge–H 1.53 Å, order 0.96"], "charges_e": ["Ge +0.24"], "dipole_D": 0.0, "symmetry_number": 12}, "SiCl2": {"spin": "singlet", "dipole_D": 0.89, "symmetry_number": 2}, "GeH3SiHCl2": {"spin": "singlet", "reacting_bonds": ["Ge–Si 2.36 Å, order 0.96", "Si–H 1.48 Å, order 0.94"], "charges_e": ["Ge +0.18", "Si +0.26"], "dipole_D": 1.48, "symmetry_number": 1}}, "the_parted_bond_in_the_product": "Ge–H 3.27 Å, order 0.00", "reaction_enthalpy_at_298_K_kJ_mol": {"ωB97M-V": -139.4, "PW6B95-D3(BJ)": -146.8, "PBE0-D3(BJ)": -162.7, "r²SCAN-D4": -163.1, "CCSD(T)": -150.7, "range": "23.7 kJ/mol, 16% of their mean size", "signs": "agree"}, "of_which_zero_point_kJ_mol": 9.2, "reaction_entropy_at_298_K_J_mol_K": -135.5, "ωB97M-V_reaction_free_energy_at_1_bar_kJ_mol": {"100 °C": -88.4, "200 °C": -74.5, "300 °C": -60.7, "400 °C": -47.0}, "paths": [{"whole_spin": "singlet", "tries": 192, "path": "The lowest found. A lower one may exist.", "stages": [{"saddle_between": "the reactants' complex and the product, by descents in DFT", "imaginary_mode_cm-1": "540i", "enthalpy_over_the_free_reactants_at_298_K_kJ_mol": {"ωB97M-V": 91.0, "PW6B95-D3(BJ)": 74.7, "PBE0-D3(BJ)": 61.8, "r²SCAN-D4": 61.4, "CCSD(T)": 86.7, "range": "29.6 kJ/mol, 39% of their mean size", "signs": "agree"}, "of_which_zero_point_kJ_mol": 2.5, "entropy_at_298_K_J_mol_K": -135.9, "parting": ["Ge–H 1.84 Å, order 0.34"], "forming": ["Ge–Si 2.45 Å, order 0.72", "Si–H 1.68 Å, order 0.58"], "charge_on_the_first_reactants_atoms_e": 0.15, "structure_Å": "Ge 0.00 0.00 0.00; H 1.79 0.19 0.37; H -0.04 -1.36 -0.70; H -1.27 0.36 0.79; H 0.26 1.14 -1.00; Cl 2.97 -2.06 1.31; Si 1.52 -0.67 1.80; Cl 2.43 0.81 2.93"}]}], "rates": {"°C": [100, 200, 300, 400], "log10_rate_constant_cm3_per_molecule_and_s": {"ωB97M-V": [-26.2, -23.4, -21.5, -20.2], "PW6B95-D3(BJ)": [-23.9, -21.6, -20.0, -18.9], "PBE0-D3(BJ)": [-22.1, -20.2, -18.8, -17.9], "r²SCAN-D4": [-22.1, -20.1, -18.8, -17.9], "CCSD(T)": [-25.6, -22.9, -21.1, -19.8], "range": [4.1, 3.3, 2.7, 2.3]}, "ωB97M-V_log10_chance_per_collision": [-16.7, -14.0, -12.1, -10.8], "ωB97M-V_limited_at_300_°C_by": "a saddle", "ωB97M-V_tunnelling_factor_at_the_highest_saddle": [1.2, 1.1, 1.1, 1.1]}, "doubts": ["A single product has to lose its energy in collisions, so at a reactor's low pressure the rate can be far lower, or the product may fall apart in another way."], "run_times": ["search over shapes, conformers and spins, with the learned potential OrbMol-v2, 3 runs (3 to 8 atoms): 10 to 14 s each on 4 vCPUs (AMD EPYC, Intel Xeon).", "ωB97X-D3(BJ) relaxations and vibrations, and single points in four functionals, in PySCF, 2 runs (3 to 5 atoms): 24 to 74 s each on 4 vCPUs (AMD EPYC).", "ωB97X-D3(BJ) relaxations and vibrations, and single points in four functionals, in PySCF (8 atoms): 168 s on 8 vCPUs (Intel Xeon).", "search for a reaction's path, with the learned potential OrbMol-v2, 2 runs (8 atoms): 156 to 197 s each on 16 vCPUs (AMD EPYC).", "ωB97X-D3(BJ) saddle search and vibrations, and single points in four functionals, in PySCF (8 atoms): 714 s on 8 vCPUs (AMD EPYC).", "CCSD(T) in a triple-zeta basis, and MP2 in that and a quadruple-zeta one, in PySCF, 2 runs (8 atoms): 193 to 542 s each on 8 vCPUs (AMD EPYC).", "CCSD(T) in a triple-zeta basis, and MP2 in that and a quadruple-zeta one, in PySCF, 2 runs (3 to 5 atoms): 32 to 44 s each on 4 vCPUs (AMD EPYC)."]}